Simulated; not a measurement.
{"formula": "Ca2Bi2O7", "space_group": "Imma", "property": "a calculation that gave no result", "of": {"calculation": "a search for hops in a learned potential", "settings": {"ion": "Ca", "by": "interstitial"}}, "method": {"name": "a search for hops in a learned potential, for the crystal as relaxed in r²SCAN", "program": "UPET 0.3.1, and the DFT code"}, "structure": {"cell": {"a": 7.655, "b": 10.629, "c": 7.642}, "sites": [["Ca", "4a", 0, 0, 0], ["Ca", "4c", 0.25, 0.25, 0.25], ["Bi", "4b", 0, 0, 0.5], ["Bi", "4d", 0.25, 0.25, 0.75], ["O", "4e", 0, 0.25, 0.8531], ["O", "8h", 0, 0.0971, 0.2641], ["O", "16j", 0.2177, 0.1182, 0.5525]], "relaxed_in": "r²SCAN", "starting_structure": "a guess, made by putting other elements into another crystal's structure, and relaxing or resizing it with learned potentials"}, "ground_state": {"method": "r²SCAN", "program": "dft", "energy_above_hull_meV_per_atom": 0, "magnetic_order": "none"}, "notes_on_the_results": {"notes": ["No barrier is given for interstitial Ca in all three directions, since the search in the learned potential failed to reach the saddle of a hop that may decide the barrier, and a second search, in PET-OMat, gave no sound path either. So DFT had no sound path to calculate. The search ran in the learned potential PET-MAD, in a supercell of 88 atoms that repeats every 10.8 Å, with the crystal's lattice held. The interstitial and its saddles were then relaxed again in a cell of 176 atoms (13.1 Å), whose energies are given. The potential has no notion of charge. In PET-MAD the perfect supercell is slightly unstable: relaxed from small random shifts, its atoms end up to 0.29 Å from their sites, and its energy falls by 1.5 meV per atom, or 0.13 eV in all. The hops are those of the distorted supercell, with one of each kind standing for the rest. The interstitial can rest in several forms. Form A is at (0.50, 0.25, 0.05), with 6 O at 2.19 to 2.33 Å, 1 more O at 2.96 Å, 4 Bi at 2.89 to 3.09 Å and 2 Ca at 3.00 Å. Form B, which is 0.07 eV higher, is at (0.25, 0.05, 0.25), with 6 O at 2.22 to 2.37 Å, 3 Bi at 2.98 to 3.24 Å and 3 Ca at 2.87 to 3.13 Å. Form C, which is 0.25 eV higher, is at (0.50, 0.23, 0.44), with 5 O at 2.16 to 2.45 Å, 2 more O at 2.75 to 2.78 Å, 2 Bi at 3.20 Å and 4 Ca at 2.95 to 3.09 Å. Form D, which is 0.34 eV higher, is a pair of Ca atoms 2.82 Å apart that share one Ca2 site. Energies are counted from the interstitial's lowest form. The interstitial's lowest hops are one from form B to form B, in which 2 atoms move together, by 2.12 and 2.12 Å, with its saddle at 0.16 eV; one from form C to form D, in which 2 atoms move together, by 1.41 and 1.09 Å, at 0.34 eV; one from form B to form C, in which 2 atoms move together, by 2.41 and 2.12 Å, at 0.85 eV; one from form B to form C, of 3.05 Å, at 0.93 eV; one from form A to form A, in which 2 atoms move together, by 2.45 and 2.45 Å, at 0.94 eV (0.79 in the smaller cell). Of 38 candidate hops, 17 were followed to a saddle, and 6 of those proved to be several hops in a row. The search dropped 4 of the 38 beforehand, for lying over about 5 eV halfway or for sliding to another resting place. As the potential relaxes them, without DFT, the hops that it followed to a saddle cross the crystal in all three directions at 1.09 eV, which is at best an upper limit. That figure doesn't count as a value. As the potential relaxes it, a form of the interstitial has equivalent places 0.4 Å apart, which the search counts as one. No saddle was sought for the step between them, so if the path needs that step, the barrier may be higher. Halfway along, and roughly relaxed by the potential in the smaller cell, one hop whose saddle wasn't reached lies at 0.61 eV. The search broke down there, so that is no result. Its band had its highest image at 4.16 eV when given up, which is no result either. The search was then repeated with PET-OMat as the potential. As the potential relaxes them, without DFT, the hops that it followed to a saddle cross the crystal in all three directions at 1.20 eV, which is at best an upper limit. That figure doesn't count as a value. As the potential relaxes it, a form of the interstitial has equivalent places 0.5 Å apart, which the search counts as one. No saddle was sought for the step between them, so if the path needs that step, the barrier may be higher. Halfway along, and roughly relaxed by the potential in the smaller cell, 2 hops whose saddles weren't reached lie at 0.37 eV (though its saddle is probably over 0.50) and 0.75 eV. The search broke down there, so that is no result. Every barrier, place, length and energy here, but the perfect crystal's, comes from structures that the learned potential relaxed and DFT didn't. Fixed settings of the search for hops, unless a run says otherwise: BFGS relaxes the defect's forms to 0.015 eV/Å or for 150 steps, whichever comes first. Each hop is first relaxed halfway along, in up to 5 of the roomiest ways past the atoms in between. Only hops that may bear on a barrier, and a few more, get a band, by one of those ways. Another way gets one only if its middle lies below that band's top, so a lower way can be missed. A band starts with 5 to 9 images between its ends, and has springs of 1 eV/Å² and the improved tangent. FIRE moves it to 0.3 eV/Å or for 25 steps, and then, with its top image climbing and looser limits for the others, to 0.04 eV/Å or for 80 steps. A band that passes a resting place is split there. A top image that hasn't settled is then moved on its own, by BFGS. A hop is given up if its ends relax to other places, if over 0.12 eV/Å is left on its top image, or if an atom jumps over 2.2 Å between images. In a larger cell BFGS relaxes each form and saddle to 0.01 eV/Å or for 110 steps, with a saddle kept from moving along its unstable mode, or along its band if none is found. It counts as lost there if its fastest atom's distance to one of its 4 nearest neighbours changes by over 0.3 Å. Any band still running 120 minutes into the search is stopped, and so is any relaxation at 180 minutes. Fixed settings of the denser bands in PET-MAD: up to 12 hops that still have no saddle, and may decide the easiest path or the barrier that was asked for, get such bands from two starts, and keep the lower. Those have 7 to 35 images between their ends, whatever number the run has set, and springs of 5 eV/Å². FIRE moves them whole for up to 250 steps, and only then do their top images climb, by BFGS. They are given up 220 minutes into the search, and in this potential the search's other two limits on time are 180 minutes longer than usual. In the supercell the potential has 0.35 eV for the saddle that limits its own easiest path, and on the same structures, with no atom moved, a second potential, PET-OMat, has 0.29 eV.", "The remaining notes are on the crystal's structure and ground state.", "At its size, the gap in r²SCAN is typically 20 to 40% too narrow, by our tests, and can be under half the real one."]}, "run_times": {"this_calculation": ["The learned potential PET-MAD, relaxations and nudged elastic bands for an interstitial's hops, then single points of the smaller cell in PET-OMat (89 atoms, at least 17 paths, minima and saddles relaxed again with 177 atoms): 4.5 h on 16 vCPUs (AMD EPYC).", "The learned potential PET-OMat, relaxations and nudged elastic bands for an interstitial's hops, then single points of the smaller cell in PET-MAD (89 atoms, at least 25 paths, minima and saddles relaxed again with 177 atoms): 2.8 h on 16 vCPUs (Intel Xeon).", "Together these used 118 vCPU-hours."]}}